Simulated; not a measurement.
{"material": "Fm-3m LiCl(100) on Ia-3 In₂O₃(100)", "family": "junctions of semiconductors and insulators", "design": {"substrate": "In2O3", "film": "LiCl", "fit": 1}, "method": "One abrupt interface between two stoichiometric slabs in vacuum, at 0 K, with the film strained to the substrate. Indices are on the axes of each space group's standard setting. Each crystal was relaxed beforehand in r²SCAN+rVV10 in VASP. The learned potential PET-MAD ranked its faces and endings, and with D3 chose the arrangement, and but for magnetic metals and some other magnets set the film's thinning and inner displacements and each slab's far face, which DFT holds as they are. r²SCAN+rVV10 in our DFT code (PAW, 480 eV, dipole correction) relaxed up to 6 Å on each side of the interface, and the same atoms of each slab alone, for up to three pairs of endings. The values are those of the pair with the highest work of separation less the cost of its two cuts, which is the potential's less what the bare slabs gain in DFT. Band edges are those of the unstrained bulk crystals in HSE06, plus any spin–orbit shift from r²SCAN in VASP, lined up by the atoms' potentials in each slab's middle, and followed to the interface along any field there.", "check_against_measurements": {"summary": "The valence offsets were compared with published measurements on 103 pairs, whatever face was measured, and the conduction offsets on 40, many of them derived from measured gaps. They were 0.91 and 0.93 eV off (root mean square). Half of the valence offsets were within 0.38 eV, but 19 missed by over 1 eV, and the worst by 3.9 eV. Sorted afterwards, those with a face that is said to be made neutral by a partly filled plane, or with a warning of a field, did no better than predicting no change, and those with a gap of over 6 eV were about 1.2 eV off. The work and the dipole are unchecked. About a fifth of the library was added after this comparison: most of its magnets, ordered alloys and semimetals, every crystal of over 24 atoms, and those with Pr, Nd or a noble gas.", "properties": {"valence offset": {"bar": "missed, with a mean error in a change of 0.92 eV, against a bar of 0.35 and 1.76 for predicting no change", "least_change_taken_as_resolved": "0.95 eV"}, "conduction offset": {"bar": "missed, with a mean error in a change of 0.70 eV, against a bar of 0.35 and 1.42 for predicting no change", "least_change_taken_as_resolved": "0.95 eV"}}}, "known_limit": "Our DFT code often warns that a k-mesh, which is shifted off Γ, lacks the crystal's symmetry. For 107 bulk crystals with that warning, the HSE06 gaps were within 0.1 eV of VASP's. Its effect on the slabs is untested.", "warnings": ["Only those faces of In₂O₃ that have small cells were tried, so it may have one of lower energy.", "Nothing tests how far the two crystals would react in time, or whether this interface could be grown. Other faces, endings or oxygen contents can give very different values."], "caution": "Some of these results are doubtful; see the notes after them.", "substrate": {"formula": "In2O3", "space_group": "Ia-3", "lattice_lengths_A": [10.15, 10.15, 10.15], "face": "(100)", "cells_in_the_ending": 1, "outer_planes_before_relaxing": "O₂, In₂ at 1.2 Å, In₂ at 1.5 Å, O₆ at 2.3 Å (the cut goes through a plane of O₈, and leaves it partly filled, with O₂)", "on_the_relaxed_bare_face": "each element's outermost atom lies at a depth of 0.0 Å for O and 1.2 Å for In", "hse06_gap_eV": 2.6, "r2scan_rvv10_gap_without_spin_orbit_coupling_eV": 1.61, "spin_orbit_coupling_included": true, "bare_ionisation_energy_eV": 8.43, "bare_electron_affinity_eV": 5.82}, "film": {"formula": "LiCl", "space_group": "Fm-3m", "lattice_lengths_A": [5.083, 5.083, 5.083], "face": "(100)", "cells_in_the_ending": 1, "outer_planes_before_relaxing": "LiCl, LiCl at 2.5 Å", "on_the_relaxed_bare_face": "each element's outermost atom lies at a depth of 0.0 Å for Cl and 0.2 Å for Li", "note": "The lattice lengths are the unstrained crystal's, and the bare levels the strained film's.", "hse06_gap_eV": 7.89, "r2scan_rvv10_gap_without_spin_orbit_coupling_eV": 7.33, "spin_orbit_coupling_included": false, "bare_ionisation_energy_eV": 7.87, "bare_electron_affinity_eV": -0.02}, "fit": "8 cells of LiCl(100) on 1 of In₂O₃(100), with [010] along [001], in 103.0 Å² and 288 atoms; the film is strained by −0.1% and −0.1% in the plane and +0.3% along its normal", "values": {"valence_offset_eV": 0.04, "conduction_offset_eV": 5.33, "work_of_separation_J_per_m2": 0.78, "shortest_distance_across_A": 1.8, "interface_dipole_eV": -0.52, "alignment": "between types I and II, as the two valence edges are nearly level"}, "standard_errors": {}, "definitions": {"valence_offset_eV": "The film's valence edge less the substrate's.", "conduction_offset_eV": "The film's conduction edge less the substrate's.", "work_of_separation_J_per_m2": "The energy to part the interface into two relaxed slabs, with the film still strained.", "shortest_distance_across_A": "The shortest distance between an atom of the substrate and one of the film.", "interface_dipole_eV": "How far joining raises the film's levels against the substrate's, from where a common vacuum level puts them."}, "search": ["the learned potential PET-MAD, with D3's dispersion, relaxed 32 placings of 2 pairs of endings, and has a work of separation of 0.82 J/m² for this one", "In₂O₃ ends, before relaxing and in one cell of its face, in O₂, In₂ at 1.2 Å, In₂ at 1.5 Å, O₆ at 2.3 Å (the cut goes through a plane of O₈, and leaves it partly filled, with O₂)", "LiCl ends, before relaxing and in one cell of its face, in LiCl, LiCl at 2.5 Å"], "other_endings": [], "bonding": "shortest distance across 1.80 Å (Li–O, the film's atom first); contacts within 1.17 times their covalent radii and 0.7 Å of both atoms' shortest: Li–O 4.9 per nm² at 1.80–1.98 Å, Cl–In 2.9 per nm² at 2.42–2.67 Å", "structure": {"cell_A": [[10.15, 0.0, 0.0], [0.0, 10.15, 0.0], [0.0, 0.0, 56.0]], "symbols": "O O In In In In O O O O O O O O O O In In In In In In In In O O O O O O O O O O O O In In In In In In In In O O O O O O O O O O O O In In In In In In In In O O O O O O O O O O O O In In In In In In In In O O O O O O O O O O O O In In In In In In In In O O O O O O O O O O O O In In In In In In In In O O O O O O O O O O O O In In In In In In In In O O O O O O O O O O In In In In O O Li Cl Li Cl Li Cl Li Cl Li Cl Li Cl Li Cl Li Cl Li Cl Li Cl Li Cl Li Cl Li Cl Li Cl Li Cl Li Cl Li Cl Li Cl Li Cl Li Cl Li Cl Li Cl Li Cl Li Cl Li Cl Li Cl Li Cl Li Cl Li Cl Li Cl Li Cl Li Cl Li Cl Li Cl Li Cl Li Cl Li Cl Li Cl Li Cl Li Cl Li Cl Li Cl Li Cl Li Cl Li Cl Li Cl Li Cl Li Cl Li Cl Li Cl Li Cl Li Cl Li Cl Li Cl Li Cl Li Cl Li Cl Li Cl Li Cl Li Cl Li Cl Li Cl Li Cl Li Cl", "substrate_atoms": 160, "positions_from_the_learned_potential_A": [[8.84, 6.26, 7.15], [6.41, 3.89, 7.15], [5.58, 2.58, 8.36], [9.66, 7.57, 8.36], [2.54, 10.15, 8.91], [7.62, 5.08, 8.38], [1.37, 8.39, 9.05], [8.96, 3.63, 9.39], [6.27, 6.53, 9.39], [3.72, 1.76, 9.05], [8.68, 9.07, 9.41], [6.56, 1.08, 9.42], [6.18, 3.77, 10.0], [1.16, 1.14, 9.9], [9.04, 6.38, 10.0], [3.92, 9.01, 9.9], [7.53, 7.68, 10.66], [7.7, 2.47, 10.66], [2.54, 2.45, 10.81], [2.54, 7.7, 10.81], [5.19, 0.32, 10.76], [9.93, 4.76, 10.84], [10.04, 9.84, 10.76], [5.3, 5.39, 10.84], [9.04, 1.22, 11.76], [3.9, 3.89, 11.68], [6.19, 8.94, 11.76], [1.18, 6.27, 11.68], [3.56, 1.08, 12.07], [1.52, 9.07, 12.07], [6.69, 6.25, 12.19], [8.54, 3.91, 12.19], [3.91, 6.62, 12.02], [6.31, 1.55, 12.22], [8.92, 8.61, 12.22], [1.17, 3.53, 12.02], [2.54, 5.07, 12.92], [7.61, 0.0, 12.98], [9.8, 2.53, 13.3], [0.31, 7.62, 13.28], [5.43, 7.62, 13.3], [4.77, 2.53, 13.28], [7.61, 5.08, 13.67], [2.54, 0.0, 13.64], [6.28, 3.51, 14.4], [3.87, 8.58, 14.4], [1.2, 1.57, 14.4], [8.95, 6.64, 14.4], [6.64, 9.04, 14.49], [8.58, 1.11, 14.49], [3.51, 3.96, 14.49], [1.57, 6.19, 14.49], [1.11, 8.95, 14.86], [6.19, 6.28, 14.86], [3.96, 1.2, 14.86], [9.04, 3.87, 14.86], [2.54, 2.54, 15.83], [2.54, 7.61, 15.83], [7.61, 7.61, 15.83], [7.61, 2.54, 15.83], [0.0, 5.42, 15.83], [5.08, 9.81, 15.83], [5.08, 4.73, 15.83], [0.0, 0.34, 15.83], [3.96, 6.28, 16.8], [9.04, 8.95, 16.8], [1.11, 3.87, 16.8], [6.19, 1.2, 16.8], [8.58, 6.19, 17.16], [6.64, 3.96, 17.16], [1.57, 1.11, 17.16], [3.51, 9.04, 17.16], [8.95, 1.57, 17.25], [1.2, 6.64, 17.25], [3.87, 3.51, 17.25], [6.28, 8.58, 17.25], [7.61, 0.0, 18.02], [2.54, 5.08, 18.02], [4.73, 7.61, 18.36], [5.42, 2.54, 18.36], [0.34, 2.54, 18.36], [9.81, 7.61, 18.36], [2.54, 0.0, 18.7], [7.61, 5.08, 18.7], [1.2, 8.58, 19.47], [8.95, 3.51, 19.47], [6.28, 6.64, 19.47], [3.87, 1.57, 19.47], [1.57, 3.96, 19.57], [3.51, 6.19, 19.57], [8.58, 9.04, 19.57], [6.64, 1.11, 19.57], [6.19, 3.87, 19.93], [1.11, 1.2, 19.93], [9.04, 6.28, 19.93], [3.96, 8.95, 19.93], [7.61, 7.61, 20.9], [7.61, 2.54, 20.9], [2.54, 2.54, 20.9], [2.54, 7.61, 20.9], [5.08, 0.34, 20.9], [0.0, 4.73, 20.9], [0.0, 9.81, 20.9], [5.08, 5.42, 20.9], [9.04, 1.2, 21.87], [3.96, 3.87, 21.87], [6.19, 8.95, 21.87], [1.11, 6.28, 21.87], [3.51, 1.11, 22.24], [1.57, 9.04, 22.24], [6.64, 6.19, 22.24], [8.58, 3.96, 22.24], [3.87, 6.64, 22.33], [6.28, 1.57, 22.33], [8.95, 8.58, 22.33], [1.2, 3.51, 22.33], [2.53, 5.08, 23.05], [7.61, 10.15, 23.08], [9.84, 2.52, 23.44], [0.35, 7.63, 23.44], [5.38, 7.62, 23.45], [4.72, 2.52, 23.42], [7.62, 5.08, 23.81], [2.53, 0.0, 23.77], [6.26, 3.51, 24.69], [3.84, 8.6, 24.52], [1.23, 1.56, 24.53], [8.98, 6.64, 24.73], [6.59, 9.07, 24.63], [8.65, 1.06, 24.62], [3.46, 3.91, 24.54], [1.6, 6.25, 24.54], [1.07, 8.96, 24.99], [6.25, 6.27, 25.06], [3.99, 1.2, 24.97], [8.99, 3.89, 25.05], [2.6, 2.47, 26.01], [2.43, 7.71, 26.05], [7.63, 7.77, 25.92], [7.62, 2.38, 25.89], [0.2, 5.4, 25.88], [5.0, 9.82, 26.0], [4.9, 4.75, 25.85], [0.09, 0.35, 26.05], [3.89, 6.31, 26.72], [8.95, 9.05, 26.91], [1.15, 3.84, 26.79], [6.29, 1.1, 26.85], [1.57, 1.13, 27.33], [3.58, 9.02, 27.32], [8.93, 1.71, 27.48], [1.17, 6.55, 27.37], [4.04, 3.5, 27.31], [6.38, 8.39, 27.56], [7.62, 0.01, 28.05], [2.59, 5.09, 28.12], [4.64, 7.58, 28.37], [0.48, 2.57, 28.43], [2.03, 3.51, 29.34], [4.16, 5.87, 29.36], [9.3, 3.47, 48.68], [9.3, 6.0, 48.85], [9.31, 6.01, 46.31], [9.3, 3.46, 46.24], [9.3, 3.46, 43.72], [9.3, 6.0, 43.72], [9.3, 6.0, 41.17], [9.3, 3.46, 41.17], [9.3, 3.46, 38.62], [9.3, 6.0, 38.62], [9.3, 6.0, 36.08], [9.3, 3.46, 36.08], [9.27, 3.46, 33.62], [9.28, 5.98, 33.55], [9.32, 5.96, 31.03], [9.14, 3.36, 30.4], [4.23, 3.47, 48.68], [4.23, 6.0, 48.85], [4.24, 6.01, 46.31], [4.23, 3.46, 46.24], [4.23, 3.46, 43.72], [4.23, 6.0, 43.72], [4.23, 6.0, 41.17], [4.23, 3.46, 41.17], [4.23, 3.46, 38.62], [4.23, 6.0, 38.62], [4.23, 6.0, 36.08], [4.23, 3.46, 36.08], [4.38, 3.36, 33.46], [4.24, 6.02, 33.5], [3.87, 6.3, 31.12], [4.51, 3.11, 31.08], [6.77, 0.93, 48.68], [6.77, 3.46, 48.85], [6.77, 3.47, 46.31], [6.76, 0.92, 46.24], [6.76, 0.93, 43.72], [6.76, 3.46, 43.72], [6.76, 3.46, 41.17], [6.76, 0.93, 41.17], [6.76, 0.93, 38.62], [6.76, 3.46, 38.62], [6.76, 3.46, 36.08], [6.76, 0.93, 36.08], [6.66, 1.01, 33.67], [6.83, 3.45, 33.6], [5.48, 4.67, 29.78], [6.96, 0.62, 30.3], [9.3, 8.54, 48.68], [9.3, 0.93, 48.85], [9.31, 0.93, 46.31], [9.3, 8.54, 46.24], [9.3, 8.54, 43.72], [9.3, 0.93, 43.72], [9.3, 0.93, 41.17], [9.3, 8.54, 41.17], [9.3, 8.54, 38.62], [9.3, 0.93, 38.62], [9.3, 0.93, 36.08], [9.3, 8.54, 36.08], [9.31, 8.52, 33.42], [9.23, 0.94, 33.53], [9.29, 0.93, 31.17], [9.3, 8.53, 30.92], [1.69, 0.93, 48.68], [1.69, 3.46, 48.85], [1.7, 3.47, 46.31], [1.69, 0.92, 46.24], [1.69, 0.93, 43.72], [1.69, 3.46, 43.72], [1.69, 3.46, 41.17], [1.69, 0.93, 41.17], [1.69, 0.93, 38.62], [1.69, 3.46, 38.62], [1.69, 3.46, 36.08], [1.69, 0.93, 36.08], [1.77, 0.94, 33.4], [1.66, 3.45, 33.52], [2.09, 3.39, 31.13], [1.5, 0.87, 30.9], [4.23, 8.54, 48.68], [4.23, 0.93, 48.85], [4.24, 0.93, 46.31], [4.23, 8.54, 46.24], [4.23, 8.54, 43.72], [4.23, 0.93, 43.72], [4.23, 0.93, 41.17], [4.23, 8.54, 41.17], [4.23, 8.54, 38.62], [4.23, 0.93, 38.62], [4.23, 0.93, 36.08], [4.23, 8.54, 36.08], [4.23, 8.61, 33.54], [4.23, 0.89, 33.63], [3.59, 2.46, 28.95], [4.28, 8.67, 30.81], [6.77, 6.01, 48.68], [6.77, 8.54, 48.85], [6.77, 8.54, 46.31], [6.76, 6.0, 46.24], [6.76, 6.0, 43.72], [6.76, 8.54, 43.72], [6.76, 8.54, 41.17], [6.76, 6.0, 41.17], [6.76, 6.0, 38.62], [6.76, 8.54, 38.62], [6.76, 8.54, 36.08], [6.76, 6.0, 36.08], [6.75, 5.9, 33.4], [6.77, 8.58, 33.53], [6.84, 8.47, 31.17], [6.92, 6.11, 30.9], [1.69, 6.01, 48.68], [1.69, 8.54, 48.85], [1.7, 8.54, 46.31], [1.69, 6.0, 46.24], [1.69, 6.0, 43.72], [1.69, 8.54, 43.72], [1.69, 8.54, 41.17], [1.69, 6.0, 41.17], [1.69, 6.0, 38.62], [1.69, 8.54, 38.62], [1.69, 8.54, 36.08], [1.69, 6.0, 36.08], [1.66, 6.01, 33.51], [1.69, 8.57, 33.55], [1.59, 8.62, 31.06], [1.54, 6.14, 31.09]], "relaxed_positions_A": [[8.84, 6.26, 7.15], [6.41, 3.89, 7.15], [5.58, 2.58, 8.36], [9.66, 7.57, 8.36], [2.54, 10.15, 8.91], [7.62, 5.08, 8.38], [1.37, 8.39, 9.05], [8.96, 3.63, 9.39], [6.27, 6.53, 9.39], [3.72, 1.76, 9.05], [8.68, 9.07, 9.41], [6.56, 1.08, 9.42], [6.18, 3.77, 10.0], [1.16, 1.14, 9.9], [9.04, 6.38, 10.0], [3.92, 9.01, 9.9], [7.53, 7.68, 10.66], [7.7, 2.47, 10.66], [2.54, 2.45, 10.81], [2.54, 7.7, 10.81], [5.19, 0.32, 10.76], [9.93, 4.76, 10.84], [10.04, 9.84, 10.76], [5.3, 5.39, 10.84], [9.04, 1.22, 11.76], [3.9, 3.89, 11.68], [6.19, 8.94, 11.76], [1.18, 6.27, 11.68], [3.56, 1.08, 12.07], [1.52, 9.07, 12.07], [6.69, 6.25, 12.19], [8.54, 3.91, 12.19], [3.91, 6.62, 12.02], [6.31, 1.55, 12.22], [8.92, 8.61, 12.22], [1.17, 3.53, 12.02], [2.54, 5.07, 12.92], [7.61, 0.0, 12.98], [9.8, 2.53, 13.3], [0.31, 7.62, 13.28], [5.43, 7.62, 13.3], [4.77, 2.53, 13.28], [7.61, 5.08, 13.67], [2.54, 0.0, 13.64], [6.28, 3.51, 14.4], [3.87, 8.58, 14.4], [1.2, 1.57, 14.4], [8.95, 6.64, 14.4], [6.64, 9.04, 14.49], [8.58, 1.11, 14.49], [3.51, 3.96, 14.49], [1.57, 6.19, 14.49], [1.11, 8.95, 14.86], [6.19, 6.28, 14.86], [3.96, 1.2, 14.86], [9.04, 3.87, 14.86], [2.54, 2.54, 15.83], [2.54, 7.61, 15.83], [7.61, 7.61, 15.83], [7.61, 2.54, 15.83], [0.0, 5.42, 15.83], [5.08, 9.81, 15.83], [5.08, 4.73, 15.83], [0.0, 0.34, 15.83], [3.96, 6.28, 16.8], [9.04, 8.95, 16.8], [1.11, 3.87, 16.8], [6.19, 1.2, 16.8], [8.58, 6.19, 17.16], [6.64, 3.96, 17.16], [1.57, 1.11, 17.16], [3.51, 9.04, 17.16], [8.95, 1.57, 17.25], [1.2, 6.64, 17.25], [3.87, 3.51, 17.25], [6.28, 8.58, 17.25], [7.61, 0.0, 18.02], [2.54, 5.08, 18.02], [4.73, 7.61, 18.36], [5.42, 2.54, 18.36], [0.34, 2.54, 18.36], [9.81, 7.61, 18.36], [2.54, 0.0, 18.7], [7.61, 5.08, 18.7], [1.2, 8.58, 19.47], [8.95, 3.51, 19.47], [6.28, 6.64, 19.47], [3.87, 1.57, 19.47], [1.57, 3.96, 19.57], [3.51, 6.19, 19.57], [8.58, 9.04, 19.57], [6.64, 1.11, 19.57], [6.19, 3.87, 19.93], [1.11, 1.2, 19.93], [9.04, 6.28, 19.93], [3.96, 8.95, 19.93], [7.61, 7.61, 20.9], [7.61, 2.54, 20.9], [2.54, 2.54, 20.9], [2.54, 7.61, 20.9], [5.08, 0.34, 20.9], [0.0, 4.73, 20.9], [0.0, 9.81, 20.9], [5.08, 5.42, 20.9], [9.04, 1.2, 21.87], [3.96, 3.87, 21.87], [6.19, 8.95, 21.87], [1.11, 6.28, 21.87], [3.51, 1.11, 22.24], [1.57, 9.04, 22.24], [6.64, 6.19, 22.24], [8.58, 3.96, 22.24], [3.87, 6.64, 22.33], [6.28, 1.57, 22.33], [8.95, 8.58, 22.33], [1.2, 3.51, 22.33], [2.53, 5.08, 23.06], [7.61, 10.15, 23.08], [9.84, 2.52, 23.44], [0.35, 7.63, 23.44], [5.38, 7.62, 23.45], [4.73, 2.52, 23.43], [7.62, 5.08, 23.81], [2.53, 0.0, 23.77], [6.26, 3.51, 24.68], [3.84, 8.6, 24.53], [1.23, 1.56, 24.52], [8.98, 6.64, 24.72], [6.59, 9.06, 24.62], [8.65, 1.07, 24.6], [3.47, 3.92, 24.55], [1.6, 6.24, 24.55], [1.08, 8.97, 24.98], [6.26, 6.26, 25.06], [3.99, 1.19, 24.96], [8.98, 3.89, 25.06], [2.61, 2.47, 26.01], [2.43, 7.71, 26.05], [7.63, 7.76, 25.92], [7.63, 2.38, 25.89], [0.2, 5.4, 25.89], [5.0, 9.82, 26.0], [4.91, 4.75, 25.85], [0.09, 0.35, 26.05], [3.89, 6.31, 26.72], [8.95, 9.05, 26.89], [1.15, 3.83, 26.79], [6.3, 1.09, 26.84], [1.58, 1.12, 27.31], [3.58, 9.02, 27.32], [8.94, 1.7, 27.46], [1.17, 6.55, 27.37], [4.05, 3.5, 27.31], [6.39, 8.38, 27.56], [7.62, 0.01, 28.04], [2.6, 5.09, 28.13], [4.64, 7.59, 28.37], [0.49, 2.54, 28.43], [2.05, 3.49, 29.33], [4.18, 5.87, 29.35], [9.3, 3.47, 48.7], [9.3, 6.0, 48.87], [9.31, 6.01, 46.33], [9.3, 3.46, 46.26], [9.3, 3.47, 43.74], [9.3, 6.0, 43.74], [9.3, 6.0, 41.19], [9.3, 3.47, 41.19], [9.3, 3.47, 38.64], [9.3, 6.0, 38.64], [9.3, 6.0, 36.1], [9.3, 3.47, 36.1], [9.26, 3.46, 33.65], [9.27, 5.98, 33.54], [9.31, 5.99, 31.04], [9.13, 3.4, 30.35], [4.23, 3.47, 48.7], [4.23, 6.0, 48.87], [4.23, 6.01, 46.33], [4.22, 3.46, 46.26], [4.22, 3.47, 43.74], [4.22, 6.0, 43.74], [4.22, 6.0, 41.19], [4.22, 3.47, 41.19], [4.22, 3.47, 38.64], [4.22, 6.0, 38.64], [4.22, 6.0, 36.1], [4.22, 3.47, 36.1], [4.37, 3.36, 33.48], [4.23, 6.02, 33.49], [3.88, 6.3, 31.12], [4.51, 3.12, 31.09], [6.76, 0.93, 48.7], [6.76, 3.47, 48.87], [6.77, 3.47, 46.33], [6.76, 0.93, 46.26], [6.76, 0.93, 43.74], [6.76, 3.47, 43.74], [6.76, 3.47, 41.19], [6.76, 0.93, 41.19], [6.76, 0.93, 38.64], [6.76, 3.47, 38.64], [6.76, 3.47, 36.1], [6.76, 0.93, 36.1], [6.67, 1.01, 33.69], [6.82, 3.45, 33.61], [5.49, 4.67, 29.79], [6.96, 0.63, 30.28], [9.3, 8.54, 48.7], [9.3, 0.93, 48.87], [9.31, 0.93, 46.33], [9.3, 8.54, 46.26], [9.3, 8.54, 43.74], [9.3, 0.93, 43.74], [9.3, 0.93, 41.19], [9.3, 8.54, 41.19], [9.3, 8.54, 38.64], [9.3, 0.93, 38.64], [9.3, 0.93, 36.1], [9.3, 8.54, 36.1], [9.31, 8.53, 33.48], [9.22, 0.95, 33.52], [9.28, 0.93, 31.17], [9.29, 8.53, 30.91], [1.69, 0.93, 48.7], [1.69, 3.47, 48.87], [1.69, 3.47, 46.33], [1.69, 0.93, 46.26], [1.69, 0.93, 43.74], [1.69, 3.47, 43.74], [1.69, 3.47, 41.19], [1.69, 0.93, 41.19], [1.69, 0.93, 38.64], [1.69, 3.47, 38.64], [1.69, 3.47, 36.1], [1.69, 0.93, 36.1], [1.76, 0.94, 33.41], [1.65, 3.46, 33.51], [2.09, 3.41, 31.13], [1.47, 0.88, 30.87], [4.23, 8.54, 48.7], [4.23, 0.93, 48.87], [4.23, 0.93, 46.33], [4.22, 8.54, 46.26], [4.22, 8.54, 43.74], [4.22, 0.93, 43.74], [4.22, 0.93, 41.19], [4.22, 8.54, 41.19], [4.22, 8.54, 38.64], [4.22, 0.93, 38.64], [4.22, 0.93, 36.1], [4.22, 8.54, 36.1], [4.23, 8.61, 33.59], [4.23, 0.89, 33.64], [3.61, 2.48, 28.95], [4.27, 8.68, 30.78], [6.76, 6.01, 48.7], [6.76, 8.54, 48.87], [6.77, 8.55, 46.33], [6.76, 6.0, 46.26], [6.76, 6.0, 43.74], [6.76, 8.54, 43.74], [6.76, 8.54, 41.19], [6.76, 6.0, 41.19], [6.76, 6.0, 38.64], [6.76, 8.54, 38.64], [6.76, 8.54, 36.1], [6.76, 6.0, 36.1], [6.75, 5.91, 33.43], [6.76, 8.59, 33.53], [6.82, 8.49, 31.17], [6.91, 6.13, 30.88], [1.69, 6.01, 48.7], [1.69, 8.54, 48.87], [1.69, 8.55, 46.33], [1.69, 6.0, 46.26], [1.69, 6.0, 43.74], [1.69, 8.54, 43.74], [1.69, 8.54, 41.19], [1.69, 6.0, 41.19], [1.69, 6.0, 38.64], [1.69, 8.54, 38.64], [1.69, 8.54, 36.1], [1.69, 6.0, 36.1], [1.66, 6.01, 33.52], [1.69, 8.57, 33.54], [1.59, 8.63, 31.04], [1.55, 6.13, 31.06]], "largest_force_eV_per_A": 0.074}, "notes_on_the_results": {"warnings": ["In₂O₃'s bare levels, and so the dipole, are those of its partly filled plane, and may be far from a real surface's. So may the line-up, where the crystals hardly bond.", "The joined cell has rearranged, moving an atom of Li in LiCl by 2.6 Å, and another search could end elsewhere.", "The crystals have begun to react or mix, and the values include that. These atoms have lost at least half of their shortest bonds to their own crystal, and are bonded to the other: 2 Li of LiCl (from Cl to O) and 1 Cl of LiCl (from Li to In)."]}, "run_times": ["structure search with the learned potential PET-MAD and D3 (288 atoms): 982 s on 16 vCPUs (AMD EPYC).", "r²SCAN+rVV10 potentials and edges of a bulk crystal in our DFT code, 2 runs (2 to 40 atoms): 7 to 42 s each on 16 vCPUs (AMD EPYC, Intel Xeon).", "HSE06 band edges of a bulk crystal in our DFT code (40 atoms): 15 s on 60 vCPUs (AMD EPYC).", "HSE06 band edges of a bulk crystal in our DFT code (2 atoms): 4 s on 16 vCPUs (AMD EPYC).", "r²SCAN+rVV10 relaxation of a slab in our DFT code, 3 runs (128 to 288 atoms): 31 to 694 s each on 16 vCPUs (AMD EPYC, Intel Xeon).", "r²SCAN+rVV10 single point of a slab in our DFT code, 3 runs (128 to 288 atoms): 42 to 203 s each on 16 vCPUs (AMD EPYC)."]}